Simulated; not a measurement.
{"series": "On the (10-14) face of a dichloride of the CdCl₂ type, a metal atom takes 1 SMe₂", "what_changes": "the compound", "about": "These values are gathered from the members' own records, and the series may have further members that aren't given here. A pair of members is compared in the methods that have both. The methods disagree on it if two put it in opposite orders, each by more than any stated margin, and it's otherwise too close to tell if one is within that margin. Signs are counted likewise. A percentage is null where the mean size is within the margin. Agreement between methods doesn't show that they're right.", "quantities": [{"quantity": "the energy to take up the last ligand, in eV", "methods_and_checks": ["A model of a step in thermal atomic layer etching. Materials and reagents are varied systematically, so this pair needn't be a known or workable etch. Each value is the energy of its equation's right side less the left, so a large positive one is a very unfavourable step. What isn't in square brackets is a gas. Each gas is the one written molecule, though some would condense or form dimers, as those of Al and Ga do strongly. Plane-wave PAW DFT, with no zero-point terms. Learned potentials proposed the structures, r²SCAN+rVV10 converged them, and any other method is a single point on those. RPBE has no dispersion term, so can put a state that dispersion binds, as it does a large adsorbed molecule, far too high. This sort of step hasn't been checked against measurements on surfaces. With two or more ligands on the atom, one search alone can miss a far lower form. "], "members": [{"member": "MgCl₂", "note": "[surface] + SMe₂ → [Mg with 1 SMe₂]. SMe₂ is dimethyl sulfide.", "r²SCAN+rVV10": -0.92, "HSE06-D3(BJ)": -0.96, "rev-vdW-DF2": -0.84, "RPBE": -0.3, "ωB97M-V": -0.93}, {"member": "MnCl₂", "note": "[surface] + SMe₂ → [Mn with 1 SMe₂]. SMe₂ is dimethyl sulfide.", "r²SCAN+rVV10": -0.98, "HSE06-D3(BJ)": -1.0, "rev-vdW-DF2": -0.9, "RPBE": -0.29, "ωB97M-V": -0.99}, {"member": "NiCl₂", "note": "[surface] + SMe₂ → [Ni with 1 SMe₂]. SMe₂ is dimethyl sulfide.", "r²SCAN+rVV10": -1.2, "HSE06-D3(BJ)": -1.12, "rev-vdW-DF2": -1.15, "RPBE": -0.39, "ωB97M-V": -1.13}], "agreement": {"margin": 0.03, "all methods but RPBE": {"on_each_member's_sign": {"agree": 3, "disagree": 0}, "on_each_pair's_order": {"agree": 3, "disagree": 0}}, "all methods": {"on_each_member's_sign": {"agree": 3, "disagree": 0}, "on_each_pair's_order": {"agree": 2, "disagree": 0, "too_close_to_tell": 1}}, "HSE06-D3(BJ) against r²SCAN+rVV10": {"on_each_member's_sign": {"agree": 3, "disagree": 0}, "on_each_pair's_order": {"agree": 3, "disagree": 0}, "mean_difference": 0.00667, "mean_absolute_difference_as_percent_of_the_mean_size": 4.5, "mean_absolute_difference_in_changes_between_members_as_percent_of_their_mean_size": 42.9}, "rev-vdW-DF2 against r²SCAN+rVV10": {"on_each_member's_sign": {"agree": 3, "disagree": 0}, "on_each_pair's_order": {"agree": 3, "disagree": 0}, "mean_difference": 0.07, "mean_absolute_difference_as_percent_of_the_mean_size": 6.8, "mean_absolute_difference_in_changes_between_members_as_percent_of_their_mean_size": 10.7}, "ωB97M-V against r²SCAN+rVV10": {"on_each_member's_sign": {"agree": 3, "disagree": 0}, "on_each_pair's_order": {"agree": 3, "disagree": 0}, "mean_difference": 0.0167, "mean_absolute_difference_as_percent_of_the_mean_size": 2.9, "mean_absolute_difference_in_changes_between_members_as_percent_of_their_mean_size": 28.6}, "RPBE against r²SCAN+rVV10": {"on_each_member's_sign": {"agree": 3, "disagree": 0}, "on_each_pair's_order": {"agree": 2, "disagree": 0, "too_close_to_tell": 1}, "mean_difference": 0.707, "mean_absolute_difference_as_percent_of_the_mean_size": 68.4, "mean_absolute_difference_in_changes_between_members_as_percent_of_their_mean_size": 67.9}}}, {"quantity": "the energy for the atom to leave with its ligands, in eV", "methods_and_checks": ["A model of a step in thermal atomic layer etching. Materials and reagents are varied systematically, so this pair needn't be a known or workable etch. Each value is the energy of its equation's right side less the left, so a large positive one is a very unfavourable step. What isn't in square brackets is a gas. Each gas is the one written molecule, though some would condense or form dimers, as those of Al and Ga do strongly. Plane-wave PAW DFT, with no zero-point terms. Learned potentials proposed the structures, r²SCAN+rVV10 converged them, and any other method is a single point on those. RPBE has no dispersion term, so can put a state that dispersion binds, as it does a large adsorbed molecule, far too high. This sort of step hasn't been checked against measurements on surfaces. With two or more ligands on the atom, one search alone can miss a far lower form. "], "members": [{"member": "MgCl₂", "note": "[Mg with 1 SMe₂] → [vacancy] + MgCl₂(SMe₂).", "r²SCAN+rVV10": 3.26, "HSE06-D3(BJ)": 3.41, "rev-vdW-DF2": 2.98, "RPBE": 1.57, "ωB97M-V": 3.36}, {"member": "MnCl₂", "note": "[Mn with 1 SMe₂] → [vacancy] + MnCl₂(SMe₂).", "r²SCAN+rVV10": 2.83, "HSE06-D3(BJ)": 3.07, "rev-vdW-DF2": 2.34, "RPBE": 0.77, "ωB97M-V": 3.14}, {"member": "NiCl₂", "note": "[Ni with 1 SMe₂] → [vacancy] + NiCl₂(SMe₂).", "r²SCAN+rVV10": 3.35, "HSE06-D3(BJ)": 3.25, "rev-vdW-DF2": 2.82, "RPBE": 1.02, "ωB97M-V": 3.47}], "agreement": {"margin": 0.03, "all methods but RPBE": {"on_each_member's_sign": {"agree": 3, "disagree": 0}, "on_each_pair's_order": {"agree": 2, "disagree": 1}}, "all methods": {"on_each_member's_sign": {"agree": 3, "disagree": 0}, "on_each_pair's_order": {"agree": 2, "disagree": 1}}, "HSE06-D3(BJ) against r²SCAN+rVV10": {"on_each_member's_sign": {"agree": 3, "disagree": 0}, "on_each_pair's_order": {"agree": 2, "disagree": 1}, "mean_difference": 0.0967, "mean_absolute_difference_as_percent_of_the_mean_size": 5.2, "mean_absolute_difference_in_changes_between_members_as_percent_of_their_mean_size": 65.4}, "rev-vdW-DF2 against r²SCAN+rVV10": {"on_each_member's_sign": {"agree": 3, "disagree": 0}, "on_each_pair's_order": {"agree": 2, "disagree": 1}, "mean_difference": -0.433, "mean_absolute_difference_as_percent_of_the_mean_size": 13.8, "mean_absolute_difference_in_changes_between_members_as_percent_of_their_mean_size": 48.1}, "ωB97M-V against r²SCAN+rVV10": {"on_each_member's_sign": {"agree": 3, "disagree": 0}, "on_each_pair's_order": {"agree": 3, "disagree": 0}, "mean_difference": 0.177, "mean_absolute_difference_as_percent_of_the_mean_size": 5.6, "mean_absolute_difference_in_changes_between_members_as_percent_of_their_mean_size": 40.4}, "RPBE against r²SCAN+rVV10": {"on_each_member's_sign": {"agree": 3, "disagree": 0}, "on_each_pair's_order": {"agree": 2, "disagree": 1}, "mean_difference": -2.03, "mean_absolute_difference_as_percent_of_the_mean_size": 64.4, "mean_absolute_difference_in_changes_between_members_as_percent_of_their_mean_size": 123.1}}}, {"quantity": "the energy of the whole removal from this site, in eV", "methods_and_checks": ["A model of a step in thermal atomic layer etching. Materials and reagents are varied systematically, so this pair needn't be a known or workable etch. Each value is the energy of its equation's right side less the left, so a large positive one is a very unfavourable step. What isn't in square brackets is a gas. Each gas is the one written molecule, though some would condense or form dimers, as those of Al and Ga do strongly. Plane-wave PAW DFT, with no zero-point terms. Learned potentials proposed the structures, r²SCAN+rVV10 converged them, and any other method is a single point on those. RPBE has no dispersion term, so can put a state that dispersion binds, as it does a large adsorbed molecule, far too high. This sort of step hasn't been checked against measurements on surfaces. With two or more ligands on the atom, one search alone can miss a far lower form. "], "members": [{"member": "MgCl₂", "note": "[surface] + SMe₂ → [vacancy] + MgCl₂(SMe₂).", "r²SCAN+rVV10": 2.34, "HSE06-D3(BJ)": 2.45, "rev-vdW-DF2": 2.14, "RPBE": 1.27, "ωB97M-V": 2.42}, {"member": "MnCl₂", "note": "[surface] + SMe₂ → [vacancy] + MnCl₂(SMe₂).", "r²SCAN+rVV10": 1.85, "HSE06-D3(BJ)": 2.07, "rev-vdW-DF2": 1.43, "RPBE": 0.47, "ωB97M-V": 2.15}, {"member": "NiCl₂", "note": "[surface] + SMe₂ → [vacancy] + NiCl₂(SMe₂).", "r²SCAN+rVV10": 2.15, "HSE06-D3(BJ)": 2.13, "rev-vdW-DF2": 1.68, "RPBE": 0.64, "ωB97M-V": 2.34}], "agreement": {"margin": 0.03, "all methods but RPBE": {"on_each_member's_sign": {"agree": 3, "disagree": 0}, "on_each_pair's_order": {"agree": 3, "disagree": 0}}, "all methods": {"on_each_member's_sign": {"agree": 3, "disagree": 0}, "on_each_pair's_order": {"agree": 3, "disagree": 0}}, "HSE06-D3(BJ) against r²SCAN+rVV10": {"on_each_member's_sign": {"agree": 3, "disagree": 0}, "on_each_pair's_order": {"agree": 3, "disagree": 0}, "mean_difference": 0.103, "mean_absolute_difference_as_percent_of_the_mean_size": 5.5, "mean_absolute_difference_in_changes_between_members_as_percent_of_their_mean_size": 49.0}, "rev-vdW-DF2 against r²SCAN+rVV10": {"on_each_member's_sign": {"agree": 3, "disagree": 0}, "on_each_pair's_order": {"agree": 3, "disagree": 0}, "mean_difference": -0.363, "mean_absolute_difference_as_percent_of_the_mean_size": 17.2, "mean_absolute_difference_in_changes_between_members_as_percent_of_their_mean_size": 55.1}, "ωB97M-V against r²SCAN+rVV10": {"on_each_member's_sign": {"agree": 3, "disagree": 0}, "on_each_pair's_order": {"agree": 3, "disagree": 0}, "mean_difference": 0.19, "mean_absolute_difference_as_percent_of_the_mean_size": 9.0, "mean_absolute_difference_in_changes_between_members_as_percent_of_their_mean_size": 44.9}, "RPBE against r²SCAN+rVV10": {"on_each_member's_sign": {"agree": 3, "disagree": 0}, "on_each_pair's_order": {"agree": 3, "disagree": 0}, "mean_difference": -1.32, "mean_absolute_difference_as_percent_of_the_mean_size": 62.5, "mean_absolute_difference_in_changes_between_members_as_percent_of_their_mean_size": 89.8}}}, {"quantity": "the energy of the whole removal from the bulk crystal, in eV", "methods_and_checks": ["A model of a step in thermal atomic layer etching. Materials and reagents are varied systematically, so this pair needn't be a known or workable etch. Each value is the energy of its equation's right side less the left, so a large positive one is a very unfavourable step. What isn't in square brackets is a gas. Each gas is the one written molecule, though some would condense or form dimers, as those of Al and Ga do strongly. Plane-wave PAW DFT, with no zero-point terms. Learned potentials proposed the structures, r²SCAN+rVV10 converged them, and any other method is a single point on those. RPBE has no dispersion term, so can put a state that dispersion binds, as it does a large adsorbed molecule, far too high. This sort of step hasn't been checked against measurements on surfaces. With two or more ligands on the atom, one search alone can miss a far lower form. "], "members": [{"member": "MgCl₂", "note": "[Mg's share of the crystal] + SMe₂ → MgCl₂(SMe₂).", "r²SCAN+rVV10": 1.66, "HSE06-D3(BJ)": 1.75, "rev-vdW-DF2": 1.49, "RPBE": 0.81, "ωB97M-V": 1.73}, {"member": "MnCl₂", "note": "[Mn's share of the crystal] + SMe₂ → MnCl₂(SMe₂).", "r²SCAN+rVV10": 1.33, "HSE06-D3(BJ)": 1.47, "rev-vdW-DF2": 1.02, "RPBE": 0.26, "ωB97M-V": 1.53}, {"member": "NiCl₂", "note": "[Ni's share of the crystal] + SMe₂ → NiCl₂(SMe₂).", "r²SCAN+rVV10": 1.34, "HSE06-D3(BJ)": 1.39, "rev-vdW-DF2": 0.96, "RPBE": 0.14, "ωB97M-V": 1.49}], "agreement": {"margin": 0.03, "all methods but RPBE": {"on_each_member's_sign": {"agree": 3, "disagree": 0}, "on_each_pair's_order": {"agree": 2, "disagree": 0, "too_close_to_tell": 1}}, "all methods": {"on_each_member's_sign": {"agree": 3, "disagree": 0}, "on_each_pair's_order": {"agree": 2, "disagree": 0, "too_close_to_tell": 1}}, "HSE06-D3(BJ) against r²SCAN+rVV10": {"on_each_member's_sign": {"agree": 3, "disagree": 0}, "on_each_pair's_order": {"agree": 2, "disagree": 0, "too_close_to_tell": 1}, "mean_difference": 0.0933, "mean_absolute_difference_as_percent_of_the_mean_size": 6.5, "mean_absolute_difference_in_changes_between_members_as_percent_of_their_mean_size": 27.3}, "rev-vdW-DF2 against r²SCAN+rVV10": {"on_each_member's_sign": {"agree": 3, "disagree": 0}, "on_each_pair's_order": {"agree": 2, "disagree": 0, "too_close_to_tell": 1}, "mean_difference": -0.287, "mean_absolute_difference_as_percent_of_the_mean_size": 19.9, "mean_absolute_difference_in_changes_between_members_as_percent_of_their_mean_size": 63.6}, "ωB97M-V against r²SCAN+rVV10": {"on_each_member's_sign": {"agree": 3, "disagree": 0}, "on_each_pair's_order": {"agree": 2, "disagree": 0, "too_close_to_tell": 1}, "mean_difference": 0.14, "mean_absolute_difference_as_percent_of_the_mean_size": 9.7, "mean_absolute_difference_in_changes_between_members_as_percent_of_their_mean_size": 39.4}, "RPBE against r²SCAN+rVV10": {"on_each_member's_sign": {"agree": 3, "disagree": 0}, "on_each_pair's_order": {"agree": 2, "disagree": 0, "too_close_to_tell": 1}, "mean_difference": -1.04, "mean_absolute_difference_as_percent_of_the_mean_size": 72.1, "mean_absolute_difference_in_changes_between_members_as_percent_of_their_mean_size": 106.1}}}]}